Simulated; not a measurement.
{"material": "amorphous Ge₂₆As₂₀Se₅₄", "family": "chalcogenide glasses", "design": {"Ge": 26, "As": 20, "Sb": 0, "Si": 0, "Ga": 0, "chalcogens": {"Se": 100}}, "nominal_atomic_percent": {"Ge": 26, "As": 20, "Se": 54.0}, "method": "One small cell of this glass, which a learned potential quenched from the melt. r²SCAN-D3 in the DFT code relaxed the atoms without spin, in a cell whose volume the potential had set, and HSE06 was run on the result. A gap lies between a cell's highest filled and lowest empty levels at Γ. The gap without tail states leaves about four orbitals per hundred atoms out of each band. The formation energy is from the elements' crystals, with no correction. The quench is many orders of magnitude faster than any real melt's, and the glass has no hydrogen or pores, so a deposited film may be denser or lighter. This composition may crystallise or unmix when it is really melted. In tests r²SCAN-D3 lowered the potential's resting cells by 20 to 75 meV/atom, so the potential's structures are approximate.", "check_against_measurements": "None of these values has been checked against measurements.", "atoms_in_the_cell": {"As": 16, "Ge": 21, "Se": 43}, "shows_crystalline_order": false, "formation_energy_ev_per_atom": -0.096, "r2scan_gap_ev": 0.624, "r2scan_gap_without_tail_states_ev": 1.401, "hse06_gap_ev": 0.947, "hse06_gap_without_tail_states_ev": 1.855, "relaxation": {"converged": true, "steps": 27, "energy_change_ev": -2.7, "largest_force_left_ev_per_angstrom": 0.045}, "structure_from_the_learned_potential": {"cubic_cell_side_angstrom": 13.37, "positions_angstrom": {"As": [[3.372, 10.032, 6.756], [8.962, 11.948, 6.628], [13.132, 2.446, 0.652], [9.394, 1.702, 12.905], [0.566, 12.835, 8.753], [4.016, 0.781, 8.344], [1.274, 2.834, 7.685], [9.653, 4.379, 6.615], [8.977, 10.327, 2.639], [12.765, 10.035, 4.656], [3.625, 7.599, 6.302], [1.813, 0.36, 3.275], [5.68, 4.434, 6.96], [2.276, 1.898, 9.755], [8.426, 7.906, 2.332], [10.973, 8.589, 5.684]], "Ge": [[8.22, 6.009, 12.733], [10.695, 5.413, 3.471], [11.612, 0.424, 5.176], [5.785, 10.11, 7.248], [7.626, 3.027, 9.777], [9.042, 9.983, 5.085], [2.409, 9.783, 12.491], [8.504, 2.254, 6.196], [1.675, 5.769, 10.867], [3.779, 1.946, 0.778], [12.27, 9.885, 11.376], [10.375, 12.176, 12.293], [1.126, 12.486, 1.071], [5.952, 3.935, 13.222], [5.294, 2.834, 8.802], [12.341, 2.765, 4.097], [2.393, 8.839, 3.042], [5.569, 9.57, 3.758], [3.854, 8.642, 9.933], [11.906, 4.581, 11.641], [11.433, 9.772, 7.79]], "Se": [[7.832, 5.063, 8.144], [6.963, 8.663, 5.599], [3.89, 4.32, 0.958], [10.247, 6.29, 11.526], [4.602, 7.788, 2.61], [8.586, 13.369, 11.358], [6.135, 9.025, 9.313], [1.127, 2.711, 2.829], [13.127, 11.249, 6.912], [0.262, 8.993, 13.13], [6.362, 5.368, 11.35], [2.655, 7.101, 8.543], [11.824, 11.895, 3.505], [2.813, 1.461, 6.376], [3.278, 11.273, 0.745], [9.23, 0.767, 4.504], [10.814, 3.328, 2.276], [9.421, 10.684, 8.651], [10.764, 7.295, 2.015], [1.802, 1.172, 12.946], [10.12, 9.861, 12.384], [12.494, 5.044, 4.974], [12.438, 8.464, 9.486], [11.321, 2.273, 11.53], [4.098, 0.849, 2.857], [2.594, 10.654, 10.264], [0.163, 4.766, 0.023], [12.462, 12.254, 10.996], [10.517, 0.027, 0.929], [1.648, 7.442, 5.019], [6.561, 12.299, 6.858], [3.598, 3.824, 10.306], [7.89, 4.464, 1.134], [6.263, 2.627, 5.512], [13.139, 4.872, 9.621], [5.71, 1.611, 12.787], [3.601, 10.839, 4.487], [12.706, 1.372, 7.987], [8.692, 5.512, 4.742], [7.549, 8.169, 0.122], [8.725, 1.303, 8.329], [3.874, 7.905, 12.217], [6.76, 11.219, 2.549]]}}, "structure_relaxed_by_dft": {"cubic_cell_side_angstrom": 13.37, "positions_angstrom": {"As": [[3.507, 9.826, 6.957], [8.943, 12.13, 6.627], [13.36, 2.695, 0.46], [9.809, 1.718, 12.627], [12.646, 0.416, 8.726], [3.262, 0.677, 8.222], [1.042, 3.351, 7.838], [8.953, 4.58, 6.523], [8.944, 10.222, 2.53], [12.896, 10.623, 4.8], [3.876, 7.369, 6.61], [1.802, 0.099, 3.331], [4.857, 4.155, 6.982], [1.372, 1.616, 9.594], [8.482, 7.8, 2.089], [11.22, 8.894, 5.575]], "Ge": [[8.092, 6.086, 12.186], [10.494, 5.27, 3.376], [11.093, 0.596, 5.272], [5.922, 10.057, 7.333], [7.277, 2.969, 9.709], [9.132, 10.146, 5.024], [2.612, 9.715, 12.56], [8.014, 2.366, 6.072], [1.95, 5.506, 11.32], [3.998, 1.79, 0.902], [12.658, 9.647, 11.201], [11.075, 12.162, 12.135], [1.028, 12.572, 1.062], [6.086, 3.888, 13.276], [4.768, 2.601, 8.971], [12.193, 2.558, 3.963], [2.364, 8.236, 3.465], [5.607, 9.306, 3.791], [4.265, 8.606, 10.174], [11.716, 5.367, 11.961], [11.592, 10.039, 7.723]], "Se": [[7.023, 5.02, 7.965], [7.148, 8.685, 5.654], [4.269, 4.119, 1.369], [9.648, 5.91, 10.477], [4.735, 7.325, 3.013], [9.512, 0.039, 10.909], [6.489, 9.14, 9.443], [1.122, 2.44, 3.172], [13.196, 11.775, 7.047], [0.563, 8.48, 12.796], [5.955, 5.323, 11.365], [3.349, 6.778, 8.929], [11.739, 12.22, 3.547], [2.33, 1.842, 6.346], [3.104, 11.174, 0.94], [8.867, 1.148, 4.248], [10.936, 3.336, 2.007], [9.525, 10.801, 8.591], [10.836, 7.22, 2.035], [2.016, 1.078, 13.059], [10.5, 9.873, 12.149], [12.138, 4.782, 4.998], [12.666, 8.487, 9.141], [11.808, 2.767, 11.678], [4.103, 0.573, 2.941], [2.865, 10.544, 10.308], [0.958, 4.792, 0.281], [13.296, 11.946, 11.187], [10.913, 0.122, 0.725], [1.763, 7.1, 5.572], [6.565, 12.263, 6.946], [3.333, 3.349, 10.788], [8.223, 4.587, 0.667], [5.735, 2.534, 5.454], [13.262, 5.246, 10.012], [5.996, 1.533, 12.946], [3.574, 10.417, 4.597], [12.158, 2.407, 7.592], [8.314, 5.475, 4.364], [7.796, 8.24, 13.209], [8.568, 1.466, 8.168], [4.321, 8.075, 12.476], [6.669, 10.946, 2.477]]}}, "run_times": ["a learned potential's quench at 0.5 K/ps in LAMMPS, 4 melts to a run, 4 runs (400 atoms): 5,241 to 9,499 s each on 4 vCPUs (AMD EPYC).", "a learned potential's quench of 6 small cells in LAMMPS (80 atoms): 340 s on 4 vCPUs (AMD EPYC).", "r²SCAN-D3 relaxation, 6 runs (79 to 81 atoms): 134 to 1,219 s each on 16 vCPUs (Intel Xeon).", "r²SCAN-D3 single point, 6 runs (79 to 81 atoms): 11 to 30 s each on 16 vCPUs (AMD EPYC, Intel Xeon).", "HSE06 single point, 6 runs (79 to 81 atoms): 43 to 70 s each on 16 vCPUs (Intel Xeon)."]}